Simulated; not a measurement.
{"material": "Pn-3m SiC₂N₄(110) on I-42d ZnGeP₂(110)", "family": "junctions of semiconductors and insulators", "design": {"substrate": "ZnGeP2", "film": "SiC2N4", "fit": 1}, "method": "One abrupt interface between two stoichiometric slabs in vacuum, at 0 K, with the film strained to the substrate. Indices are on the axes of each space group's standard setting. Each crystal was relaxed beforehand in r²SCAN+rVV10 in VASP. The learned potential PET-MAD ranked its faces and endings, and with D3 chose the arrangement, and but for magnetic metals and some other magnets set the film's thinning and inner displacements and each slab's far face, which DFT holds as they are. r²SCAN+rVV10 in our DFT code (PAW, 480 eV, dipole correction) relaxed up to 6 Å on each side of the interface, and the same atoms of each slab alone, for up to three pairs of endings. The values are those of the pair with the highest work of separation less the cost of its two cuts, which is the potential's less what the bare slabs gain in DFT. Band edges are those of the unstrained bulk crystals in HSE06, plus any spin–orbit shift from r²SCAN in VASP, lined up by the atoms' potentials in each slab's middle, and followed to the interface along any field there.", "check_against_measurements": {"summary": "The valence offsets were compared with published measurements on 103 pairs, whatever face was measured, and the conduction offsets on 40, many of them derived from measured gaps. They were 0.91 and 0.93 eV off (root mean square). Half of the valence offsets were within 0.38 eV, but 19 missed by over 1 eV, and the worst by 3.9 eV. Sorted afterwards, those with a face that is said to be made neutral by a partly filled plane, or with a warning of a field, did no better than predicting no change, and those with a gap of over 6 eV were about 1.2 eV off. The work and the dipole are unchecked. About a fifth of the library was added after this comparison: most of its magnets, ordered alloys and semimetals, every crystal of over 24 atoms, and those with Pr, Nd or a noble gas.", "properties": {"valence offset": {"bar": "missed, with a mean error in a change of 0.92 eV, against a bar of 0.35 and 1.76 for predicting no change", "least_change_taken_as_resolved": "0.95 eV"}, "conduction offset": {"bar": "missed, with a mean error in a change of 0.70 eV, against a bar of 0.35 and 1.42 for predicting no change", "least_change_taken_as_resolved": "0.95 eV"}}}, "known_limit": "Our DFT code often warns that a k-mesh, which is shifted off Γ, lacks the crystal's symmetry. For 107 bulk crystals with that warning, the HSE06 gaps were within 0.1 eV of VASP's. Its effect on the slabs is untested.", "warnings": ["Nothing tests how far the two crystals would react in time, or whether this interface could be grown. Other faces, endings or oxygen contents can give very different values."], "caution": "Some of these results are doubtful; see the notes after them.", "substrate": {"formula": "ZnGeP2", "space_group": "I-42d", "lattice_lengths_A": [5.432, 5.432, 10.681], "face": "(110)", "cells_in_the_ending": 1, "outer_planes_before_relaxing": "ZnGeP₂, ZnGeP₂ at 1.9 Å", "on_the_relaxed_bare_face": "each element's outermost atom lies at a depth of 0.0 Å for P, 0.7 Å for Zn and 0.8 Å for Ge", "hse06_gap_eV": 1.87, "r2scan_rvv10_gap_without_spin_orbit_coupling_eV": 1.39, "spin_orbit_coupling_included": true, "bare_ionisation_energy_eV": 5.7, "bare_electron_affinity_eV": 3.83}, "film": {"formula": "SiC2N4", "space_group": "Pn-3m", "lattice_lengths_A": [6.639, 6.639, 6.639], "face": "(110)", "cells_in_the_ending": 1, "outer_planes_before_relaxing": "N, C at 1.0 Å, N at 2.0 Å (the cut goes through a plane of N₂, and leaves it partly filled, with N)", "on_the_relaxed_bare_face": "each element's outermost atom lies at a depth of 0.0 Å for N, 0.1 Å for C and 1.0 Å for Si", "note": "The lattice lengths are the unstrained crystal's, and the bare levels the strained film's.", "hse06_gap_eV": 5.56, "r2scan_rvv10_gap_without_spin_orbit_coupling_eV": 4.79, "spin_orbit_coupling_included": false, "bare_ionisation_energy_eV": 7.97, "bare_electron_affinity_eV": 2.4}, "fit": "2 cells of SiC₂N₄(110) on 3 of ZnGeP₂(110), with [001] along [1-11], in 123.1 Å² and 256 atoms; the film is strained by +0.2% and −1.5% in the plane and +1.5% along its normal", "values": {"valence_offset_eV": -2.65, "conduction_offset_eV": 1.05, "work_of_separation_J_per_m2": 0.39, "shortest_distance_across_A": 1.9, "interface_dipole_eV": -0.38, "alignment": "straddling (type I), with the lower conduction edge in ZnGeP₂ and the higher valence edge in ZnGeP₂"}, "standard_errors": {}, "definitions": {"valence_offset_eV": "The film's valence edge less the substrate's.", "conduction_offset_eV": "The film's conduction edge less the substrate's.", "work_of_separation_J_per_m2": "The energy to part the interface into two relaxed slabs, with the film still strained.", "shortest_distance_across_A": "The shortest distance between an atom of the substrate and one of the film.", "interface_dipole_eV": "How far joining raises the film's levels against the substrate's, from where a common vacuum level puts them."}, "search": ["the learned potential PET-MAD, with D3's dispersion, relaxed 32 placings, and has a work of separation of 0.30 J/m² for this one", "ZnGeP₂ ends, before relaxing and in one cell of its face, in ZnGeP₂, ZnGeP₂ at 1.9 Å", "SiC₂N₄ ends, before relaxing and in one cell of its face, in N, C at 1.0 Å, N at 2.0 Å (the cut goes through a plane of N₂, and leaves it partly filled, with N)"], "other_endings": [], "bonding": "shortest distance across 1.90 Å (N–Ge, the film's atom first); contacts within 1.17 times their covalent radii and 0.7 Å of both atoms' shortest: N–Ge 0.8 per nm² at 1.90 Å, N–Zn 0.8 per nm² at 2.00 Å, Si–P 0.8 per nm² at 2.29 Å", "structure": {"cell_A": [[6.579, 0.0, 0.0], [0.3, 18.71, 0.0], [0.0, 0.0, 56.0]], "symbols": "P Zn Ge P P Zn Ge P P Zn Ge P P Zn Ge P P Zn Ge P P Zn Ge P P Zn Ge P P Zn Ge P P Zn Ge P P Zn Ge P P Zn Ge P P Zn Ge P P Zn Ge P P Zn Ge P P Zn Ge P P Zn Ge P P Zn Ge P P Zn Ge P P Zn Ge P P Zn Ge P P Zn Ge P P Zn Ge P P Zn Ge P P Zn Ge P P Zn Ge P P Zn Ge P P Zn Ge P P Zn Ge P P Zn Ge P P Zn Ge P P Zn Ge P P Zn Ge P P Zn Ge P P Zn Ge P P Zn Ge P P Zn Ge P N C N Si Si C C N N N N N N C C N N Si Si C C N N N N N N C C N N Si Si C C N N N N N N C C N N Si Si C C N N N N N C N N C N Si Si C C N N N N N N C C N N Si Si C C N N N N N N C C N N Si Si C C N N N N N N C C N N Si Si C C N N N N N C N", "substrate_atoms": 144, "positions_from_the_learned_potential_A": [[3.18, 2.4, 7.11], [5.2, 3.27, 7.81], [3.02, 0.32, 7.83], [5.47, 5.59, 7.35], [2.27, 5.44, 9.34], [2.29, 3.08, 9.24], [6.55, 0.01, 9.33], [0.05, 2.34, 9.39], [5.54, 5.46, 11.27], [3.57, 18.71, 11.3], [5.53, 3.13, 11.29], [3.33, 2.36, 11.28], [0.05, 2.35, 13.19], [0.0, 0.0, 13.2], [2.24, 3.12, 13.2], [2.27, 5.44, 13.22], [3.32, 2.33, 15.11], [5.53, 3.12, 15.12], [3.29, 0.0, 15.12], [5.58, 5.47, 15.14], [2.29, 5.47, 17.03], [2.24, 3.12, 17.05], [0.0, 0.0, 17.05], [6.61, 2.33, 17.06], [5.56, 5.44, 18.95], [3.29, 0.0, 18.97], [5.53, 3.12, 18.97], [3.34, 2.35, 18.98], [0.05, 2.35, 20.87], [0.0, 0.0, 20.89], [2.24, 3.12, 20.89], [2.27, 5.44, 20.9], [3.32, 2.33, 22.79], [5.53, 3.12, 22.81], [3.29, 0.0, 22.81], [5.58, 5.47, 22.82], [2.27, 5.47, 24.74], [2.24, 3.11, 24.74], [0.01, 0.04, 24.72], [6.6, 2.35, 24.73], [5.6, 5.44, 26.61], [1.27, 6.17, 26.82], [5.52, 3.11, 26.68], [3.32, 2.35, 26.65], [6.54, 2.45, 28.62], [6.22, 0.16, 28.22], [2.15, 3.25, 28.45], [2.16, 5.5, 28.87], [1.09, 8.64, 7.11], [3.11, 9.51, 7.81], [0.93, 6.55, 7.83], [3.38, 11.82, 7.35], [6.75, 11.68, 9.34], [0.19, 9.32, 9.24], [4.45, 6.24, 9.33], [4.53, 8.58, 9.39], [3.45, 11.7, 11.27], [1.18, 6.23, 11.3], [3.44, 9.37, 11.29], [1.24, 8.59, 11.28], [4.53, 8.59, 13.19], [4.49, 6.24, 13.2], [0.15, 9.36, 13.2], [6.76, 11.68, 13.22], [1.22, 8.56, 15.11], [3.44, 9.36, 15.12], [1.2, 6.24, 15.12], [3.49, 11.71, 15.14], [0.2, 11.71, 17.03], [0.15, 9.36, 17.05], [4.49, 6.24, 17.05], [4.51, 8.56, 17.06], [3.47, 11.68, 18.95], [1.2, 6.24, 18.97], [3.44, 9.36, 18.97], [1.24, 8.59, 18.98], [4.53, 8.59, 20.87], [4.49, 6.24, 20.89], [0.15, 9.36, 20.89], [6.76, 11.68, 20.9], [1.22, 8.56, 22.79], [3.44, 9.36, 22.81], [1.2, 6.24, 22.81], [3.49, 11.71, 22.82], [6.76, 11.71, 24.72], [6.7, 9.35, 24.72], [4.48, 6.24, 24.74], [4.49, 8.57, 24.74], [3.43, 11.69, 26.61], [5.67, 12.42, 26.71], [3.39, 9.37, 26.69], [1.21, 8.54, 26.65], [4.43, 8.69, 28.66], [4.16, 6.36, 28.2], [6.47, 9.68, 28.15], [6.67, 11.77, 28.72], [5.58, 14.87, 7.11], [1.01, 15.74, 7.81], [5.41, 12.79, 7.83], [1.28, 18.06, 7.35], [4.66, 17.92, 9.34], [4.68, 15.55, 9.24], [2.36, 12.48, 9.33], [2.44, 14.81, 9.39], [1.35, 17.93, 11.27], [5.67, 12.47, 11.3], [1.35, 15.6, 11.29], [5.72, 14.83, 11.28], [2.44, 14.83, 13.19], [2.39, 12.47, 13.2], [4.64, 15.59, 13.2], [4.66, 17.92, 13.22], [5.71, 14.8, 15.11], [1.35, 15.59, 15.12], [5.68, 12.47, 15.12], [1.39, 17.94, 15.14], [4.68, 17.94, 17.03], [4.64, 15.59, 17.05], [2.39, 12.47, 17.05], [2.42, 14.8, 17.06], [1.37, 17.92, 18.95], [5.68, 12.47, 18.97], [1.35, 15.59, 18.97], [5.73, 14.83, 18.98], [2.44, 14.83, 20.87], [2.39, 12.47, 20.89], [4.64, 15.59, 20.89], [4.66, 17.92, 20.9], [5.71, 14.8, 22.79], [1.35, 15.59, 22.81], [5.68, 12.47, 22.81], [1.39, 17.94, 22.82], [4.68, 17.96, 24.74], [4.62, 15.6, 24.72], [2.37, 12.48, 24.73], [2.4, 14.81, 24.74], [1.37, 17.94, 26.62], [3.32, 0.01, 26.79], [1.32, 15.6, 26.68], [5.71, 14.8, 26.66], [2.33, 14.93, 28.64], [2.31, 12.51, 28.54], [4.36, 15.89, 28.17], [4.52, 17.96, 28.93], [4.38, 6.65, 48.89], [4.71, 6.82, 47.77], [5.0, 6.99, 46.55], [6.17, 7.1, 45.45], [2.15, 2.35, 44.91], [0.92, 9.65, 45.67], [1.42, 4.91, 45.15], [1.18, 10.87, 45.78], [0.61, 8.51, 45.62], [2.2, 3.97, 44.86], [0.73, 5.82, 45.39], [3.3, 1.52, 44.02], [5.62, 7.19, 43.85], [4.09, 2.08, 43.25], [4.61, 7.19, 43.19], [4.86, 2.59, 42.5], [3.62, 7.19, 42.51], [5.82, 2.57, 41.13], [2.67, 7.2, 41.13], [0.97, 4.87, 41.13], [1.02, 9.55, 41.13], [1.78, 5.76, 41.13], [0.15, 3.99, 41.13], [1.81, 8.66, 41.12], [0.26, 10.48, 41.14], [3.63, 7.18, 39.76], [4.87, 2.58, 39.75], [4.29, 7.23, 38.75], [4.21, 2.56, 38.74], [4.93, 7.27, 37.74], [3.55, 2.51, 37.74], [5.9, 7.25, 36.36], [2.59, 2.52, 36.36], [1.04, 9.55, 36.36], [0.95, 4.88, 36.36], [1.85, 10.43, 36.37], [0.23, 8.67, 36.36], [1.73, 3.98, 36.35], [0.19, 5.8, 36.37], [3.6, 2.47, 34.99], [4.94, 7.25, 34.93], [4.61, 2.93, 34.54], [4.1, 7.05, 34.12], [5.66, 3.35, 34.08], [3.24, 6.77, 33.27], [5.98, 3.29, 32.41], [2.11, 7.78, 32.61], [0.5, 5.9, 31.96], [1.67, 10.43, 32.61], [0.79, 7.12, 31.9], [0.15, 4.77, 31.99], [2.35, 9.4, 32.73], [1.1, 11.46, 32.56], [4.61, 3.05, 31.56], [3.81, 2.75, 30.68], [3.35, 12.05, 30.06], [4.53, 16.01, 48.89], [4.86, 16.18, 47.77], [5.15, 16.34, 46.55], [6.32, 16.46, 45.45], [2.3, 11.7, 44.91], [0.77, 0.29, 45.67], [1.57, 14.26, 45.15], [1.03, 1.52, 45.78], [0.76, 17.86, 45.62], [2.35, 13.33, 44.86], [0.88, 15.17, 45.39], [3.45, 10.88, 44.02], [5.77, 16.54, 43.85], [4.24, 11.44, 43.25], [4.76, 16.55, 43.19], [5.01, 11.95, 42.5], [3.77, 16.55, 42.51], [5.97, 11.92, 41.13], [2.82, 16.55, 41.13], [1.12, 14.23, 41.13], [0.87, 0.2, 41.13], [1.93, 15.11, 41.13], [0.3, 13.34, 41.13], [1.96, 18.01, 41.12], [0.11, 1.12, 41.14], [3.78, 16.54, 39.76], [5.02, 11.94, 39.75], [4.44, 16.59, 38.75], [4.36, 11.91, 38.74], [5.08, 16.63, 37.74], [3.7, 11.87, 37.74], [6.05, 16.6, 36.36], [2.74, 11.88, 36.36], [0.89, 0.19, 36.36], [1.1, 14.23, 36.36], [1.7, 1.08, 36.37], [0.38, 18.02, 36.36], [1.88, 13.33, 36.35], [0.34, 15.15, 36.37], [3.75, 11.82, 35.0], [5.08, 16.63, 34.93], [4.8, 12.27, 34.63], [4.24, 16.54, 34.1], [5.88, 12.69, 34.23], [3.4, 16.32, 33.21], [6.33, 12.52, 32.6], [2.22, 17.21, 32.48], [0.69, 15.19, 31.99], [1.24, 1.09, 32.29], [0.92, 16.41, 31.86], [0.38, 14.05, 32.1], [2.01, 0.13, 32.46], [0.58, 2.06, 32.15], [5.1, 11.92, 31.73], [4.22, 12.03, 30.86], [2.97, 2.39, 29.91]], "relaxed_positions_A": [[3.18, 2.4, 7.11], [5.2, 3.27, 7.81], [3.02, 0.32, 7.83], [5.47, 5.59, 7.35], [2.27, 5.44, 9.34], [2.29, 3.08, 9.24], [6.55, 0.01, 9.33], [0.05, 2.34, 9.39], [5.54, 5.46, 11.27], [3.57, 18.71, 11.3], [5.53, 3.13, 11.29], [3.33, 2.36, 11.28], [0.05, 2.35, 13.19], [0.0, 0.0, 13.2], [2.24, 3.12, 13.2], [2.27, 5.44, 13.22], [3.32, 2.33, 15.11], [5.53, 3.12, 15.12], [3.29, 0.0, 15.12], [5.58, 5.47, 15.14], [2.29, 5.47, 17.03], [2.24, 3.12, 17.05], [0.0, 0.0, 17.05], [6.61, 2.33, 17.06], [5.56, 5.44, 18.95], [3.29, 0.0, 18.97], [5.53, 3.12, 18.97], [3.34, 2.35, 18.98], [0.05, 2.35, 20.87], [0.0, 0.0, 20.89], [2.24, 3.12, 20.89], [2.27, 5.44, 20.9], [3.32, 2.33, 22.79], [5.53, 3.12, 22.81], [3.29, 0.0, 22.81], [5.58, 5.47, 22.82], [2.29, 5.45, 24.73], [2.25, 3.1, 24.72], [-0.01, 0.01, 24.73], [6.61, 2.32, 24.74], [5.61, 5.41, 26.61], [1.28, 6.12, 26.78], [5.54, 3.08, 26.68], [3.35, 2.3, 26.63], [6.58, 2.48, 28.66], [6.34, 0.18, 28.38], [2.2, 3.25, 28.41], [2.17, 5.49, 28.84], [1.09, 8.64, 7.11], [3.11, 9.51, 7.81], [0.93, 6.55, 7.83], [3.38, 11.82, 7.35], [6.75, 11.68, 9.34], [0.19, 9.32, 9.24], [4.45, 6.24, 9.33], [4.53, 8.58, 9.39], [3.45, 11.7, 11.27], [1.18, 6.23, 11.3], [3.44, 9.37, 11.29], [1.24, 8.59, 11.28], [4.53, 8.59, 13.19], [4.49, 6.24, 13.2], [0.15, 9.36, 13.2], [6.76, 11.68, 13.22], [1.22, 8.56, 15.11], [3.44, 9.36, 15.12], [1.2, 6.24, 15.12], [3.49, 11.71, 15.14], [0.2, 11.71, 17.03], [0.15, 9.36, 17.05], [4.49, 6.24, 17.05], [4.51, 8.56, 17.06], [3.47, 11.68, 18.95], [1.2, 6.24, 18.97], [3.44, 9.36, 18.97], [1.24, 8.59, 18.98], [4.53, 8.59, 20.87], [4.49, 6.24, 20.89], [0.15, 9.36, 20.89], [6.76, 11.68, 20.9], [1.22, 8.56, 22.79], [3.44, 9.36, 22.81], [1.2, 6.24, 22.81], [3.49, 11.71, 22.82], [6.77, 11.69, 24.72], [6.69, 9.33, 24.7], [4.49, 6.22, 24.72], [4.48, 8.55, 24.75], [3.46, 11.65, 26.65], [5.71, 12.31, 26.75], [3.38, 9.33, 26.67], [1.21, 8.47, 26.63], [4.41, 8.63, 28.64], [4.17, 6.33, 28.15], [6.46, 9.59, 28.12], [6.69, 11.64, 28.82], [5.58, 14.87, 7.11], [1.01, 15.74, 7.81], [5.41, 12.79, 7.83], [1.28, 18.06, 7.35], [4.66, 17.92, 9.34], [4.68, 15.55, 9.24], [2.36, 12.48, 9.33], [2.44, 14.81, 9.39], [1.35, 17.93, 11.27], [5.67, 12.47, 11.3], [1.35, 15.6, 11.29], [5.72, 14.83, 11.28], [2.44, 14.83, 13.19], [2.39, 12.47, 13.2], [4.64, 15.59, 13.2], [4.66, 17.92, 13.22], [5.71, 14.8, 15.11], [1.35, 15.59, 15.12], [5.68, 12.47, 15.12], [1.39, 17.94, 15.14], [4.68, 17.94, 17.03], [4.64, 15.59, 17.05], [2.39, 12.47, 17.05], [2.42, 14.8, 17.06], [1.37, 17.92, 18.95], [5.68, 12.47, 18.97], [1.35, 15.59, 18.97], [5.73, 14.83, 18.98], [2.44, 14.83, 20.87], [2.39, 12.47, 20.89], [4.64, 15.59, 20.89], [4.66, 17.92, 20.9], [5.71, 14.8, 22.79], [1.35, 15.59, 22.81], [5.68, 12.47, 22.81], [1.39, 17.94, 22.82], [4.67, 17.92, 24.77], [4.59, 15.56, 24.71], [2.39, 12.44, 24.74], [2.38, 14.78, 24.73], [1.31, 17.88, 26.68], [3.24, -0.03, 26.77], [1.3, 15.55, 26.64], [5.69, 14.71, 26.67], [2.22, 14.83, 28.6], [2.31, 12.4, 28.56], [4.32, 15.6, 28.25], [4.59, 17.76, 28.94], [4.3, 7.4, 48.29], [4.63, 7.58, 47.17], [4.92, 7.74, 45.94], [6.09, 7.85, 44.85], [2.08, 3.1, 44.3], [0.84, 10.4, 45.07], [1.35, 5.66, 44.55], [1.1, 11.62, 45.17], [0.53, 9.26, 45.01], [2.12, 4.73, 44.25], [0.65, 6.57, 44.79], [3.22, 2.27, 43.41], [5.54, 7.94, 43.24], [4.02, 2.84, 42.64], [4.53, 7.95, 42.59], [4.78, 3.34, 41.9], [3.55, 7.94, 41.9], [5.74, 3.32, 40.52], [2.59, 7.95, 40.52], [0.89, 5.62, 40.52], [0.94, 10.3, 40.52], [1.7, 6.51, 40.53], [0.07, 4.74, 40.52], [1.73, 9.41, 40.51], [0.18, 11.23, 40.53], [3.55, 7.93, 39.15], [4.79, 3.33, 39.14], [4.21, 7.99, 38.15], [4.14, 3.31, 38.14], [4.86, 8.02, 37.13], [3.47, 3.27, 37.13], [5.82, 8.0, 35.76], [2.51, 3.27, 35.76], [0.96, 10.3, 35.76], [0.87, 5.63, 35.76], [1.77, 11.18, 35.76], [0.15, 9.42, 35.76], [1.66, 4.73, 35.75], [0.11, 6.55, 35.77], [3.56, 3.27, 34.44], [4.88, 8.0, 34.35], [4.73, 3.23, 34.17], [4.05, 7.83, 33.51], [5.91, 3.2, 33.85], [3.22, 7.6, 32.64], [6.25, 3.15, 32.17], [1.86, 8.16, 31.9], [0.58, 5.83, 31.72], [1.16, 10.9, 31.92], [0.67, 7.06, 31.63], [0.43, 4.66, 31.81], [1.52, 9.72, 31.87], [0.83, 12.03, 32.01], [4.77, 3.08, 31.44], [3.97, 2.74, 30.58], [3.47, 12.38, 30.19], [4.45, 16.76, 48.29], [4.78, 16.93, 47.17], [5.07, 17.09, 45.94], [6.24, 17.21, 44.85], [2.23, 12.45, 44.3], [0.69, 1.04, 45.07], [1.5, 15.01, 44.55], [0.95, 2.27, 45.17], [0.68, 18.61, 45.01], [2.27, 14.08, 44.25], [0.8, 15.92, 44.79], [3.37, 11.63, 43.41], [5.69, 17.29, 43.24], [4.17, 12.19, 42.64], [4.68, 17.3, 42.59], [4.93, 12.7, 41.9], [3.7, 17.3, 41.9], [5.89, 12.68, 40.52], [2.74, 17.3, 40.52], [1.04, 14.98, 40.52], [0.79, 0.95, 40.52], [1.85, 15.86, 40.53], [0.22, 14.1, 40.52], [1.88, 18.76, 40.51], [0.03, 1.87, 40.53], [3.7, 17.29, 39.15], [4.94, 12.69, 39.14], [4.36, 17.34, 38.15], [4.28, 12.66, 38.14], [5.01, 17.38, 37.13], [3.62, 12.62, 37.13], [5.97, 17.35, 35.76], [2.66, 12.63, 35.76], [0.81, 0.95, 35.76], [1.02, 14.98, 35.76], [1.62, 1.83, 35.76], [0.3, 18.77, 35.76], [1.81, 14.08, 35.75], [0.26, 15.91, 35.77], [3.68, 12.54, 34.42], [5.02, 17.4, 34.36], [4.73, 13.0, 34.01], [4.76, 17.82, 33.26], [5.79, 13.42, 33.61], [4.49, 18.25, 32.16], [6.53, 13.53, 32.07], [3.44, 17.69, 30.92], [2.01, 15.45, 31.73], [1.25, 0.93, 31.4], [2.97, 16.14, 31.44], [1.1, 14.75, 32.1], [1.71, -0.07, 30.88], [0.77, 1.9, 31.92], [5.4, 13.73, 30.87], [4.41, 13.0, 30.54], [3.13, 2.37, 29.82]], "largest_force_eV_per_A": 0.065}, "notes_on_the_results": {"warnings": ["The slab of SiC₂N₄ carries a field, by which its levels are put 0.26 eV higher at the interface than in its middle. The values are less sure for that.", "Alone, the slab of SiC₂N₄ has states deep in its gap, as a face that isn't fully reconstructed does. Its bare levels, the dipole and the work may therefore be far from a real surface's, and so may the line-up where the crystals hardly bond.", "The joined cell has rearranged, moving an atom of N in SiC₂N₄ by 2.6 Å, and another search could end elsewhere.", "Alone, the slab of SiC₂N₄ has rearranged, moving an atom of N by 3.4 Å. Its bare levels are that slab's, and the work is measured against it.", "In the joined cell, through much of the slab of SiC₂N₄, some distances between neighbours have changed by about 0.7 Å beyond any strain, so it may no longer have the structure that is named."]}, "run_times": ["structure search with the learned potential PET-MAD and D3 (256 atoms): 1,124 s on 16 vCPUs (AMD EPYC).", "r²SCAN+rVV10 potentials and edges of a bulk crystal in our DFT code, 2 runs (8 to 14 atoms): 5 s each on 16 vCPUs (AMD EPYC).", "HSE06 band edges of a bulk crystal in our DFT code, 2 runs (8 to 14 atoms): 7 to 21 s each on 16 vCPUs (AMD EPYC).", "r²SCAN+rVV10 relaxation of a slab in our DFT code (256 atoms): 3,226 s on 60 vCPUs (Intel Xeon).", "r²SCAN+rVV10 single point of a slab in our DFT code (256 atoms): 212 s on 60 vCPUs (Intel Xeon).", "r²SCAN+rVV10 relaxation of a slab in our DFT code, 3 runs (112 to 144 atoms): 349 to 619 s each on 16 vCPUs (AMD EPYC, Intel Xeon).", "r²SCAN+rVV10 single point of a slab in our DFT code, 2 runs (112 to 144 atoms): 57 to 191 s each on 16 vCPUs (AMD EPYC, Intel Xeon)."]}